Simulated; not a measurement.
{"formula": "BaLa4Si3O13", "space_group": "P6_3", "property": "infrared spectrum", "method": {"name": "r²SCAN, from the harmonic vibrations at Γ and the Born charges", "program": "dft", "known_error": "In our tests of r²SCAN on 200 measured infrared and Raman lines of 41 crystals, half of the frequencies were within 1.6% and nine in ten within 7%, soft ones worst, but no intensity was compared with a measurement."}, "notes": ["By symmetry, the optical modes are 21E2, seen in Raman spectra alone; 20A + 20E1, seen in both Raman and infrared spectra; and 21B, seen in neither.", "Only a few kinds of bond are examined in naming a mode's motion, so it may also stretch others.", "The lines are at their harmonic, transverse frequencies. Stability away from Γ wasn't calculated. Intensities are areas, averaged over directions and for a mole of the formula as it's written. A relative one has the largest as 100, and is null where symmetry forbids the line. Brackets give the direction of the field that is absorbed. Only the main shares of the kinetic energy are given.", "The remaining notes are on the crystal's structure and ground state.", "The gap in r²SCAN is typically 20 to 30% too narrow, by our tests."], "structure": {"cell": {"a": 9.77, "c": 7.351}, "sites": [["Ba", "2b", "1/3", "2/3", 0.0004], ["La", "2b", "1/3", "2/3", 0.4985], ["La", "6c", 0.0113, 0.2422, 0.753], ["Si", "6c", 0.0267, 0.3941, 0.2489], ["O", "2a", 0, 0, 0.2411], ["O", "6c", 0.0771, 0.3275, 0.4265], ["O", "6c", 0.0962, 0.3453, 0.0733], ["O", "6c", 0.1129, 0.5858, 0.2716], ["O", "6c", 0.1639, 0.6884, 0.7281]], "relaxed_in": "r²SCAN", "starting_structure": "a guess, made by putting other elements into another crystal's structure, and relaxing or resizing it with learned potentials"}, "values": {"infrared_active_lines": 40, "strongest_line_cm-1": 903, "its_intensity_km_per_mol": 4532, "total_intensity_km_per_mol": 16722, "highest_polar_longitudinal_frequency_cm-1": 982, "lines": [{"frequency_cm-1": 37, "symmetry": "E1 (⊥ c)", "relative_intensity": 3, "raman_active": true, "kinetic_energy": "La 56%, O 33%"}, {"frequency_cm-1": 61, "symmetry": "E2", "relative_intensity": null, "raman_active": true, "kinetic_energy": "La 75%, O 20%"}, {"frequency_cm-1": 86, "symmetry": "B", "relative_intensity": null, "raman_active": false, "kinetic_energy": "Ba 34%, La 33%, O 32%"}, {"frequency_cm-1": 87, "symmetry": "E1 (⊥ c)", "relative_intensity": 0, "raman_active": true, "kinetic_energy": "La 83%"}, {"frequency_cm-1": 88, "symmetry": "E2", "relative_intensity": null, "raman_active": true, "kinetic_energy": "Ba 64%, La 25%"}, {"frequency_cm-1": 97, "symmetry": "E1 (⊥ c)", "relative_intensity": 0, "raman_active": true, "kinetic_energy": "Ba 47%, La 37%"}, {"frequency_cm-1": 100, "symmetry": "E2", "relative_intensity": null, "raman_active": true, "kinetic_energy": "La 85%"}, {"frequency_cm-1": 103, "symmetry": "A (∥ c)", "relative_intensity": 0, "raman_active": true, "kinetic_energy": "La 62%, Ba 24%"}, {"frequency_cm-1": 108, "symmetry": "A (∥ c)", "relative_intensity": 3, "raman_active": true, "kinetic_energy": "La 56%, O 38%"}, {"frequency_cm-1": 110, "symmetry": "A (∥ c)", "relative_intensity": 2, "raman_active": true, "kinetic_energy": "La 54%, O 44%"}, {"frequency_cm-1": 115, "symmetry": "E2", "relative_intensity": null, "raman_active": true, "kinetic_energy": "La 78%"}, {"frequency_cm-1": 117, "symmetry": "B", "relative_intensity": null, "raman_active": false, "kinetic_energy": "La 84%"}, {"frequency_cm-1": 128, "symmetry": "B", "relative_intensity": null, "raman_active": false, "kinetic_energy": "La 88%"}, {"frequency_cm-1": 143, "symmetry": "E1 (⊥ c)", "relative_intensity": 6, "raman_active": true, "kinetic_energy": "La 59%, O 26%"}, {"frequency_cm-1": 145, "symmetry": "B", "relative_intensity": null, "raman_active": false, "kinetic_energy": "O 70%, La 16%"}, {"frequency_cm-1": 151, "symmetry": "E2", "relative_intensity": null, "raman_active": true, "kinetic_energy": "La 46%, O 27%, Ba 20%"}, {"frequency_cm-1": 152, "symmetry": "A (∥ c)", "relative_intensity": 0, "raman_active": true, "kinetic_energy": "O 36%, La 35%, Ba 18%"}, {"frequency_cm-1": 158, "symmetry": "E1 (⊥ c)", "relative_intensity": 8, "raman_active": true, "kinetic_energy": "La 56%, O 40%"}, {"frequency_cm-1": 165, "symmetry": "B", "relative_intensity": null, "raman_active": false, "kinetic_energy": "La 69%, O 16%"}, {"frequency_cm-1": 174, "symmetry": "A (∥ c)", "relative_intensity": 0, "raman_active": true, "kinetic_energy": "La 58%, O 21%, Ba 20%"}, {"frequency_cm-1": 177, "symmetry": "B", "relative_intensity": null, "raman_active": false, "kinetic_energy": "La 41%, O 40%"}, {"frequency_cm-1": 180, "symmetry": "E2", "relative_intensity": null, "raman_active": true, "kinetic_energy": "O 45%, La 42%"}, {"frequency_cm-1": 187, "symmetry": "E1 (⊥ c)", "relative_intensity": 38, "raman_active": true, "kinetic_energy": "O 67%, La 19%"}, {"frequency_cm-1": 188, "symmetry": "A (∥ c)", "relative_intensity": 2, "raman_active": true, "kinetic_energy": "O 83%"}, {"frequency_cm-1": 194, "symmetry": "E2", "relative_intensity": null, "raman_active": true, "kinetic_energy": "O 70%, La 17%", "motion": "stretches La–O"}, {"frequency_cm-1": 199, "symmetry": "A (∥ c)", "relative_intensity": 29, "raman_active": true, "kinetic_energy": "O 55%, La 19%, Si 17%", "motion": "shifts SiO₄ groups"}, {"frequency_cm-1": 204, "symmetry": "E1 (⊥ c)", "relative_intensity": 0, "raman_active": true, "kinetic_energy": "O 65%, Si 21%", "motion": "shifts SiO₄ groups"}, {"frequency_cm-1": 207, "symmetry": "B", "relative_intensity": null, "raman_active": false, "kinetic_energy": "O 74%", "motion": "stretches La–O"}, {"frequency_cm-1": 210, "symmetry": "B", "relative_intensity": null, "raman_active": false, "kinetic_energy": "O 40%, La 34%, Ba 19%", "motion": "stretches La–O"}, {"frequency_cm-1": 213, "symmetry": "E2", "relative_intensity": null, "raman_active": true, "kinetic_energy": "O 78%", "motion": "stretches La–O"}, {"frequency_cm-1": 218, "symmetry": "B", "relative_intensity": null, "raman_active": false, "kinetic_energy": "O 70%, Si 22%", "motion": "shifts SiO₄ groups"}, {"frequency_cm-1": 222, "symmetry": "E1 (⊥ c)", "relative_intensity": 21, "raman_active": true, "kinetic_energy": "O 63%, Si 19%, La 16%", "motion": "shifts SiO₄ groups"}, {"frequency_cm-1": 222, "symmetry": "E2", "relative_intensity": null, "raman_active": true, "kinetic_energy": "O 88%", "motion": "turns SiO₄ groups"}, {"frequency_cm-1": 224, "symmetry": "A (∥ c)", "relative_intensity": 0, "raman_active": true, "kinetic_energy": "O 66%, Si 21%", "motion": "shifts SiO₄ groups"}, {"frequency_cm-1": 229, "symmetry": "E1 (⊥ c)", "relative_intensity": 2, "raman_active": true, "kinetic_energy": "O 89%", "motion": "turns SiO₄ groups"}, {"frequency_cm-1": 236, "symmetry": "A (∥ c)", "relative_intensity": 0, "raman_active": true, "kinetic_energy": "O 61%, La 21%", "motion": "stretches La–O"}, {"frequency_cm-1": 240, "symmetry": "E2", "relative_intensity": null, "raman_active": true, "kinetic_energy": "O 69%, Si 21%", "motion": "shifts SiO₄ groups"}, {"frequency_cm-1": 249, "symmetry": "E2", "relative_intensity": null, "raman_active": true, "kinetic_energy": "O 93%", "motion": "turns SiO₄ groups"}, {"frequency_cm-1": 249, "symmetry": "A (∥ c)", "relative_intensity": 0, "raman_active": true, "kinetic_energy": "O 78%", "motion": "turns SiO₄ groups"}, {"frequency_cm-1": 258, "symmetry": "E1 (⊥ c)", "relative_intensity": 1, "raman_active": true, "kinetic_energy": "O 95%", "motion": "turns SiO₄ groups"}, {"frequency_cm-1": 259, "symmetry": "B", "relative_intensity": null, "raman_active": false, "kinetic_energy": "O 75%, Si 19%"}, {"frequency_cm-1": 268, "symmetry": "A (∥ c)", "relative_intensity": 0, "raman_active": true, "kinetic_energy": "O 97%", "motion": "turns SiO₄ groups"}, {"frequency_cm-1": 273, "symmetry": "B", "relative_intensity": null, "raman_active": false, "kinetic_energy": "O 89%"}, {"frequency_cm-1": 278, "symmetry": "B", "relative_intensity": null, "raman_active": false, "kinetic_energy": "O 76%, Si 18%"}, {"frequency_cm-1": 359, "symmetry": "E2", "relative_intensity": null, "raman_active": true, "kinetic_energy": "O 98%", "motion": "bends SiO₄ groups"}, {"frequency_cm-1": 360, "symmetry": "B", "relative_intensity": null, "raman_active": false, "kinetic_energy": "O 97%", "motion": "bends SiO₄ groups"}, {"frequency_cm-1": 363, "symmetry": "E1 (⊥ c)", "relative_intensity": 4, "raman_active": true, "kinetic_energy": "O 99%", "motion": "bends SiO₄ groups"}, {"frequency_cm-1": 380, "symmetry": "A (∥ c)", "relative_intensity": 0, "raman_active": true, "kinetic_energy": "O 97%", "motion": "bends SiO₄ groups"}, {"frequency_cm-1": 381, "symmetry": "E2", "relative_intensity": null, "raman_active": true, "kinetic_energy": "O 96%", "motion": "stretches La–O"}, {"frequency_cm-1": 391, "symmetry": "E1 (⊥ c)", "relative_intensity": 18, "raman_active": true, "kinetic_energy": "O 97%", "motion": "bends SiO₄ groups"}, {"frequency_cm-1": 409, "symmetry": "E2", "relative_intensity": null, "raman_active": true, "kinetic_energy": "O 92%", "motion": "bends SiO₄ groups"}, {"frequency_cm-1": 436, "symmetry": "A (∥ c)", "relative_intensity": 0, "raman_active": true, "kinetic_energy": "O 99%", "motion": "bends SiO₄ groups"}, {"frequency_cm-1": 442, "symmetry": "B", "relative_intensity": null, "raman_active": false, "kinetic_energy": "O 95%", "motion": "bends SiO₄ groups"}, {"frequency_cm-1": 444, "symmetry": "E1 (⊥ c)", "relative_intensity": 12, "raman_active": true, "kinetic_energy": "O 84%", "motion": "bends SiO₄ groups"}, {"frequency_cm-1": 477, "symmetry": "E2", "relative_intensity": null, "raman_active": true, "kinetic_energy": "O 76%, Si 23%", "motion": "bends SiO₄ groups"}, {"frequency_cm-1": 479, "symmetry": "A (∥ c)", "relative_intensity": 17, "raman_active": true, "kinetic_energy": "O 73%, Si 27%", "motion": "bends SiO₄ groups"}, {"frequency_cm-1": 499, "symmetry": "E1 (⊥ c)", "relative_intensity": 5, "raman_active": true, "kinetic_energy": "O 76%, Si 23%", "motion": "bends SiO₄ groups"}, {"frequency_cm-1": 503, "symmetry": "E2", "relative_intensity": null, "raman_active": true, "kinetic_energy": "O 72%, Si 27%", "motion": "bends SiO₄ groups"}, {"frequency_cm-1": 506, "symmetry": "E1 (⊥ c)", "relative_intensity": 0, "raman_active": true, "kinetic_energy": "O 78%, Si 21%", "motion": "bends SiO₄ groups"}, {"frequency_cm-1": 512, "symmetry": "B", "relative_intensity": null, "raman_active": false, "kinetic_energy": "O 79%, Si 20%", "motion": "bends SiO₄ groups"}, {"frequency_cm-1": 518, "symmetry": "A (∥ c)", "relative_intensity": 0, "raman_active": true, "kinetic_energy": "O 78%, Si 21%", "motion": "bends SiO₄ groups"}, {"frequency_cm-1": 523, "symmetry": "E1 (⊥ c)", "relative_intensity": 19, "raman_active": true, "kinetic_energy": "O 80%, Si 19%", "motion": "bends SiO₄ groups"}, {"frequency_cm-1": 529, "symmetry": "B", "relative_intensity": null, "raman_active": false, "kinetic_energy": "O 79%, Si 20%", "motion": "bends SiO₄ groups"}, {"frequency_cm-1": 530, "symmetry": "A (∥ c)", "relative_intensity": 0, "raman_active": true, "kinetic_energy": "O 72%, Si 26%", "motion": "bends SiO₄ groups"}, {"frequency_cm-1": 536, "symmetry": "B", "relative_intensity": null, "raman_active": false, "kinetic_energy": "O 84%, Si 15%", "motion": "bends SiO₄ groups"}, {"frequency_cm-1": 553, "symmetry": "E2", "relative_intensity": null, "raman_active": true, "kinetic_energy": "O 83%, Si 16%", "motion": "bends SiO₄ groups"}, {"frequency_cm-1": 838, "symmetry": "B", "relative_intensity": null, "raman_active": false, "kinetic_energy": "O 98%", "motion": "stretches Si–O symmetrically"}, {"frequency_cm-1": 838, "symmetry": "A (∥ c)", "relative_intensity": 0, "raman_active": true, "kinetic_energy": "O 98%", "motion": "stretches Si–O symmetrically"}, {"frequency_cm-1": 840, "symmetry": "E1 (⊥ c)", "relative_intensity": 0, "raman_active": true, "kinetic_energy": "O 100%", "motion": "stretches Si–O symmetrically"}, {"frequency_cm-1": 845, "symmetry": "E2", "relative_intensity": null, "raman_active": true, "kinetic_energy": "O 99%", "motion": "stretches Si–O symmetrically"}, {"frequency_cm-1": 860, "symmetry": "A (∥ c)", "relative_intensity": 53, "raman_active": true, "kinetic_energy": "O 59%, Si 41%", "motion": "stretches Si–O antisymmetrically"}, {"frequency_cm-1": 866, "symmetry": "E1 (⊥ c)", "relative_intensity": 8, "raman_active": true, "kinetic_energy": "O 57%, Si 43%", "motion": "stretches Si–O antisymmetrically"}, {"frequency_cm-1": 872, "symmetry": "E2", "relative_intensity": null, "raman_active": true, "kinetic_energy": "O 57%, Si 43%", "motion": "stretches Si–O antisymmetrically"}, {"frequency_cm-1": 884, "symmetry": "B", "relative_intensity": null, "raman_active": false, "kinetic_energy": "O 56%, Si 44%", "motion": "stretches Si–O antisymmetrically"}, {"frequency_cm-1": 898, "symmetry": "E2", "relative_intensity": null, "raman_active": true, "kinetic_energy": "O 55%, Si 45%", "motion": "stretches Si–O antisymmetrically"}, {"frequency_cm-1": 903, "symmetry": "B", "relative_intensity": null, "raman_active": false, "kinetic_energy": "O 56%, Si 43%", "motion": "stretches Si–O antisymmetrically"}, {"frequency_cm-1": 903, "symmetry": "E1 (⊥ c)", "relative_intensity": 100, "raman_active": true, "kinetic_energy": "O 55%, Si 45%", "motion": "stretches Si–O antisymmetrically"}, {"frequency_cm-1": 908, "symmetry": "A (∥ c)", "relative_intensity": 3, "raman_active": true, "kinetic_energy": "O 54%, Si 46%", "motion": "stretches Si–O antisymmetrically"}, {"frequency_cm-1": 919, "symmetry": "E2", "relative_intensity": null, "raman_active": true, "kinetic_energy": "O 54%, Si 45%", "motion": "stretches Si–O antisymmetrically"}, {"frequency_cm-1": 935, "symmetry": "A (∥ c)", "relative_intensity": 1, "raman_active": true, "kinetic_energy": "O 57%, Si 43%", "motion": "stretches Si–O antisymmetrically"}, {"frequency_cm-1": 940, "symmetry": "E1 (⊥ c)", "relative_intensity": 6, "raman_active": true, "kinetic_energy": "O 55%, Si 45%", "motion": "stretches Si–O antisymmetrically"}, {"frequency_cm-1": 987, "symmetry": "B", "relative_intensity": null, "raman_active": false, "kinetic_energy": "O 55%, Si 45%", "motion": "stretches Si–O antisymmetrically"}]}, "ground_state": {"method": "r²SCAN", "program": "dft", "energy_above_hull_meV_per_atom": 0, "magnetic_order": "none"}, "notes_on_the_results": {"notes": ["The Born charges, as means over directions and each element's atoms, are 2.70 for Ba, 4.11 for La, 3.10 for Si and −2.19 for O. A line's dipole needn't follow from the mean Born charges, since their principal values run from −3.32 to −1.18 for O."]}, "run_times": {"this_property": ["r²SCAN DFPT Γ-point phonons, permittivity and Born charges with their ground state (42 atoms, 3×3×3 k-mesh, further k-points of its own for the field's response): 4.2 min on 16 vCPUs (Intel Xeon)."]}}